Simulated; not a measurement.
{"series": "Ordered monolayers: R–COOH → RCOO* + H*; bare GaN(10-10); 3.04 molecules per nm²", "what_changes": "the tail", "about": "These values are gathered from the members' own records, and the series may have further members that aren't given here. A pair of members is compared in the methods that have both. The methods disagree on it if two put it in opposite orders, each by more than any stated margin, and it's otherwise too close to tell if one is within that margin. Signs are counted likewise. A percentage is null where the mean size is within the margin. Agreement between methods doesn't show that they're right.", "quantities": [{"quantity": "the energy of the equation, per molecule, in eV", "methods_and_checks": ["Plane-wave PAW DFT in VASP 6.6.1, at 0 K with no vibrations. rev-vdW-DF2 relaxed the structures, and r²SCAN+rVV10, optB88-vdW and BEEF-vdW are single points on those. These calculations missed our marks against measured monolayers, as their changes of work function are off by 69 to 87%, mostly too negative, and their energies are unchecked. A second, harder search of 55 random layers found a packing over 0.1 eV lower for 3 of them, by up to 0.3 eV (16%). It moved their changes of work function, which depend strongly on the packing, by about 0.14 eV (12%) on average, and by up to 1.6 eV."], "members": [{"member": "R = ethyl", "rev-vdW-DF2": -3.53, "r²SCAN+rVV10": -3.84, "optB88-vdW": -3.72, "BEEF-vdW": -3.29}, {"member": "R = butyl", "rev-vdW-DF2": -3.69, "r²SCAN+rVV10": -4.02, "optB88-vdW": -3.97, "BEEF-vdW": -3.38}, {"member": "R = 1H,1H,2H,2H-perfluorohexyl", "rev-vdW-DF2": -3.93, "r²SCAN+rVV10": -4.35, "optB88-vdW": -4.34, "BEEF-vdW": -3.77}, {"member": "R = pentafluorophenyl", "rev-vdW-DF2": -3.78, "r²SCAN+rVV10": -4.19, "optB88-vdW": -4.09, "BEEF-vdW": -3.57}, {"member": "R = phenyl", "rev-vdW-DF2": -3.7, "r²SCAN+rVV10": -4.04, "optB88-vdW": -3.96, "BEEF-vdW": -3.44}, {"member": "R = benzyl", "rev-vdW-DF2": -3.85, "r²SCAN+rVV10": -4.19, "optB88-vdW": -4.14, "BEEF-vdW": -3.55}, {"member": "R = octyl", "rev-vdW-DF2": -3.98, "r²SCAN+rVV10": -4.27, "optB88-vdW": -4.36, "BEEF-vdW": -3.71}, {"member": "R = 1H,1H,2H,2H-perfluorodecyl", "rev-vdW-DF2": -4.19, "r²SCAN+rVV10": -4.67, "optB88-vdW": -4.82, "BEEF-vdW": -4.17}, {"member": "R = 11-aminoundecyl", "rev-vdW-DF2": -4.3, "r²SCAN+rVV10": -4.62, "optB88-vdW": -4.82, "BEEF-vdW": -3.93}, {"member": "R = 11-hydroxyundecyl", "rev-vdW-DF2": -4.29, "r²SCAN+rVV10": -4.59, "optB88-vdW": -4.8, "BEEF-vdW": -3.99}, {"member": "R = undec-10-enyl", "rev-vdW-DF2": -4.18, "r²SCAN+rVV10": -4.49, "optB88-vdW": -4.66, "BEEF-vdW": -3.85}, {"member": "R = undecyl", "rev-vdW-DF2": -4.2, "r²SCAN+rVV10": -4.48, "optB88-vdW": -4.68, "BEEF-vdW": -3.92}, {"member": "R = 12,12,12-trifluorododecyl", "rev-vdW-DF2": -4.35, "r²SCAN+rVV10": -4.67, "optB88-vdW": -4.9, "BEEF-vdW": -4.01}, {"member": "R = biphenyl-4-yl", "rev-vdW-DF2": -4.08, "r²SCAN+rVV10": -4.44, "optB88-vdW": -4.48, "BEEF-vdW": -3.76}, {"member": "R = dodecyl", "rev-vdW-DF2": -4.29, "r²SCAN+rVV10": -4.59, "optB88-vdW": -4.82, "BEEF-vdW": -3.94}, {"member": "R = octadecyl", "rev-vdW-DF2": -4.8, "r²SCAN+rVV10": -5.08, "optB88-vdW": -5.53, "BEEF-vdW": -4.35}], "agreement": {"margin": 0.1, "all methods": {"on_each_member's_sign": {"agree": 16, "disagree": 0}, "on_each_pair's_order": {"agree": 86, "disagree": 2, "too_close_to_tell": 32}}, "r²SCAN+rVV10 against rev-vdW-DF2": {"on_each_member's_sign": {"agree": 16, "disagree": 0}, "on_each_pair's_order": {"agree": 90, "disagree": 0, "too_close_to_tell": 30}, "mean_difference": -0.337, "mean_absolute_difference_as_percent_of_the_mean_size": 8.3, "mean_absolute_difference_in_changes_between_members_as_percent_of_their_mean_size": 16.3}, "optB88-vdW against rev-vdW-DF2": {"on_each_member's_sign": {"agree": 16, "disagree": 0}, "on_each_pair's_order": {"agree": 96, "disagree": 0, "too_close_to_tell": 24}, "mean_difference": -0.434, "mean_absolute_difference_as_percent_of_the_mean_size": 10.7, "mean_absolute_difference_in_changes_between_members_as_percent_of_their_mean_size": 46.5}, "BEEF-vdW against rev-vdW-DF2": {"on_each_member's_sign": {"agree": 16, "disagree": 0}, "on_each_pair's_order": {"agree": 90, "disagree": 2, "too_close_to_tell": 28}, "mean_difference": 0.282, "mean_absolute_difference_as_percent_of_the_mean_size": 6.9, "mean_absolute_difference_in_changes_between_members_as_percent_of_their_mean_size": 28.3}}}, {"quantity": "the change of work function, in eV", "methods_and_checks": ["Plane-wave PAW DFT in VASP 6.6.1, at 0 K with no vibrations. rev-vdW-DF2 relaxed the structures, and r²SCAN+rVV10, optB88-vdW and BEEF-vdW are single points on those. These calculations missed our marks against measured monolayers, as their changes of work function are off by 69 to 87%, mostly too negative, and their energies are unchecked. A second, harder search of 55 random layers found a packing over 0.1 eV lower for 3 of them, by up to 0.3 eV (16%). It moved their changes of work function, which depend strongly on the packing, by about 0.14 eV (12%) on average, and by up to 1.6 eV."], "members": [{"member": "R = ethyl", "rev-vdW-DF2": -1.6, "r²SCAN+rVV10": -1.58, "optB88-vdW": -1.59, "BEEF-vdW": -1.49}, {"member": "R = butyl", "rev-vdW-DF2": -1.37, "r²SCAN+rVV10": -1.34, "optB88-vdW": -1.36, "BEEF-vdW": -1.3}, {"member": "R = 1H,1H,2H,2H-perfluorohexyl", "rev-vdW-DF2": 0.05, "r²SCAN+rVV10": 0.08, "optB88-vdW": 0.06, "BEEF-vdW": 0.15}, {"member": "R = pentafluorophenyl", "rev-vdW-DF2": -0.37, "r²SCAN+rVV10": -0.36, "optB88-vdW": -0.36, "BEEF-vdW": -0.25}, {"member": "R = phenyl", "rev-vdW-DF2": -1.42, "r²SCAN+rVV10": -1.4, "optB88-vdW": -1.42, "BEEF-vdW": -1.34}, {"member": "R = benzyl", "rev-vdW-DF2": -1.18, "r²SCAN+rVV10": -1.16, "optB88-vdW": -1.17, "BEEF-vdW": -1.08}, {"member": "R = octyl", "rev-vdW-DF2": -1.27, "r²SCAN+rVV10": -1.25, "optB88-vdW": -1.26, "BEEF-vdW": -1.17}, {"member": "R = 1H,1H,2H,2H-perfluorodecyl", "rev-vdW-DF2": 0.1, "r²SCAN+rVV10": 0.14, "optB88-vdW": 0.11, "BEEF-vdW": 0.2}, {"member": "R = 11-aminoundecyl", "rev-vdW-DF2": -1.47, "r²SCAN+rVV10": -1.44, "optB88-vdW": -1.46, "BEEF-vdW": -1.36}, {"member": "R = 11-hydroxyundecyl", "rev-vdW-DF2": -1.07, "r²SCAN+rVV10": -1.05, "optB88-vdW": -1.07, "BEEF-vdW": -0.97}, {"member": "R = undec-10-enyl", "rev-vdW-DF2": -1.12, "r²SCAN+rVV10": -1.09, "optB88-vdW": -1.12, "BEEF-vdW": -1.02}, {"member": "R = undecyl", "rev-vdW-DF2": -1.16, "r²SCAN+rVV10": -1.14, "optB88-vdW": -1.16, "BEEF-vdW": -1.07}, {"member": "R = 12,12,12-trifluorododecyl", "rev-vdW-DF2": -0.79, "r²SCAN+rVV10": -0.76, "optB88-vdW": -0.79, "BEEF-vdW": -0.69}, {"member": "R = biphenyl-4-yl", "rev-vdW-DF2": -1.52, "r²SCAN+rVV10": -1.5, "optB88-vdW": -1.52, "BEEF-vdW": -1.44}, {"member": "R = dodecyl", "rev-vdW-DF2": -1.27, "r²SCAN+rVV10": -1.25, "optB88-vdW": -1.26, "BEEF-vdW": -1.17}, {"member": "R = octadecyl", "rev-vdW-DF2": -1.29, "r²SCAN+rVV10": -1.26, "optB88-vdW": -1.28, "BEEF-vdW": -1.19}], "agreement": {"margin": 0.3, "all methods": {"on_each_member's_sign": {"agree": 13, "disagree": 0, "too_close_to_tell": 3}, "on_each_pair's_order": {"agree": 65, "disagree": 0, "too_close_to_tell": 55}}, "r²SCAN+rVV10 against rev-vdW-DF2": {"on_each_member's_sign": {"agree": 14, "disagree": 0, "too_close_to_tell": 2}, "on_each_pair's_order": {"agree": 66, "disagree": 0, "too_close_to_tell": 54}, "mean_difference": 0.0244, "mean_absolute_difference_as_percent_of_the_mean_size": 2.3, "mean_absolute_difference_in_changes_between_members_as_percent_of_their_mean_size": 1.4}, "optB88-vdW against rev-vdW-DF2": {"on_each_member's_sign": {"agree": 14, "disagree": 0, "too_close_to_tell": 2}, "on_each_pair's_order": {"agree": 66, "disagree": 0, "too_close_to_tell": 54}, "mean_difference": 0.00625, "mean_absolute_difference_as_percent_of_the_mean_size": 0.6, "mean_absolute_difference_in_changes_between_members_as_percent_of_their_mean_size": 0.9}, "BEEF-vdW against rev-vdW-DF2": {"on_each_member's_sign": {"agree": 13, "disagree": 0, "too_close_to_tell": 3}, "on_each_pair's_order": {"agree": 65, "disagree": 0, "too_close_to_tell": 55}, "mean_difference": 0.0975, "mean_absolute_difference_as_percent_of_the_mean_size": 9.1, "mean_absolute_difference_in_changes_between_members_as_percent_of_their_mean_size": 2.3}}}]}